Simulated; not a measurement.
{"series": "Pairs of N on a site of O with a defect on a site of Al in θ-Al2O3, at the charge -1", "what_changes": "the partner", "about": "These values are gathered from the members' own records, and the series may have further members that aren't given here. A pair of members is compared in the methods that have both. The methods disagree on it if two put it in opposite orders, each by more than any stated margin, and it's otherwise too close to tell if one is within that margin. Signs are counted likewise. A percentage is null where the mean size is within the margin. Agreement between methods doesn't show that they're right.", "quantities": [{"quantity": "the relaxation volume with the Fermi level tied to the valence band's edge, in Å³", "methods_and_checks": ["Plane-wave PAW DFT, from supercells' stresses, with each method on its own lattice. Against measurements, and as a share of their mean size, HSE06 missed the volumes of 12 dopants in Si, Ge, GaAs and diamond by 20% on average, the pressure shifts of 16 levels in Si, Ge, GaAs and InP by 19%, and the traceless dipoles of 6 defects in Si and diamond by 26%, with every clear sign right. Most of those levels' shifts are largely the band's own. No other host was checked, and so no oxide or nitride."], "members": [{"member": "Ga on a site of Al", "HSE06": 6.0, "DD-r²SCAN": 5.8, "r²SCAN": 6.0}, {"member": "Hf on a site of Al", "HSE06": 14.5, "DD-r²SCAN": 14.4, "r²SCAN": 14.4}, {"member": "Mg on a site of Al", "note": "In the search this pair lay above its separated parts at every Fermi level, so it isn't bound, and would last only while they can't move.", "HSE06": 7.9, "DD-r²SCAN": 7.6, "r²SCAN": 7.8}], "agreement": {"margin": 0.7, "all methods": {"on_each_member's_sign": {"agree": 3, "disagree": 0}, "on_each_pair's_order": {"agree": 3, "disagree": 0}}, "DD-r²SCAN against HSE06": {"on_each_member's_sign": {"agree": 3, "disagree": 0}, "on_each_pair's_order": {"agree": 3, "disagree": 0}, "mean_difference": -0.2, "mean_absolute_difference_as_percent_of_the_mean_size": 2.1, "mean_absolute_difference_in_changes_between_members_as_percent_of_their_mean_size": 2.4}, "r²SCAN against HSE06": {"on_each_member's_sign": {"agree": 3, "disagree": 0}, "on_each_pair's_order": {"agree": 3, "disagree": 0}, "mean_difference": -0.0667, "mean_absolute_difference_as_percent_of_the_mean_size": 0.7, "mean_absolute_difference_in_changes_between_members_as_percent_of_their_mean_size": 1.2}}}]}